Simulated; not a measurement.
{"property": "nucleation of a metal on a surface: a small cluster, flat against heaped", "metal": "Bi", "atoms": 3, "substrate": "Ru(0001), with a quarter layer of O in hcp hollows (2×2)", "series": ["Bi clusters on Ru(0001), with a quarter layer of O in hcp hollows (2×2), by the number of atoms", "Clusters of 3 atoms on Ru(0001), with a quarter layer of O in hcp hollows (2×2), by the metal", "Clusters of 3 Bi atoms, by the substrate"], "slab": "The slab was cut from the bulk crystal, with 4 atomic layers. The lowest 2 are held at the bulk's places. Its cell has 68 atoms.", "method": "Plane-wave PAW DFT, with a dipole correction, a 3×3 k-mesh and 0.15 eV of Gaussian smearing, from which the energies are extrapolated to none. r²SCAN+rVV10 (cutoff 570 eV) chose the structures. RPBE (510 eV) and PBEsol (510 eV) relaxed those again wherever they give a value, with no wider search. All are on r²SCAN+rVV10's lattice. In the DFT code each final energy had a search for lower electronic states with collinear spins, which doesn't try every magnetic order. There is no spin–orbit, zero-point or thermal term, and no vibrations were calculated. The free atom is in each method's lowest state, which needn't be the real atom's.", "search": "The learned potentials PET-MAD-S v1.6.0 and PET-OMat-S v1.0.0 (with D3) and a third one relaxed 370 random, grown and altered starts, and any that split or came within 4.3 Å of its periodic image was dropped. r²SCAN+rVV10 at 450 eV on a 2×2 k-mesh shifted off Γ began to relax 11 of their low structures, and went on with 3, of which 3 had the full settings. A potential also chose some of the relaxations' steps, but every structure here ends on DFT's own forces (at most 0.06 eV/Å, or 0.08 in the other relaxed methods).", "definitions": "A cluster is heaped if an atom sits on top of others, or stands over 1.2 Å above one and clearly further from the slab, so an upright one counts. Any other is called flat, and can be tilted, puckered or even three-dimensional. Either may be a saddle. One under which a bond of the slab has parted counts apart, as reacted. Reactions, alloying and defects weren't searched for. But for their difference, the energies are of the lower of flat and heaped, and a positive binding is a gain.", "known_errors": "This method missed our own marks against measurements. In r²SCAN+rVV10, dimers' binding on metals had a median error of 47% (0.09 eV; always guessing the measured median gives 34%), too strong in 6 of 14, with the right sign in 10 of 11 changes over 0.1 eV. Lone atoms' binding, nearly all on metals, had a median error of 26% (0.53 eV; always guessing the measured median gives 15%), too strong in 21 of 26, with the right sign in 48 of 62 changes over 0.1 eV. Whether the flat cluster of six is the lower gave the observed wetting in 50 of 59 pairs, and wrongly said 'wets' in 9 and 'does not wet' in 0, while guessing that metals alone are wetted gets 50. No nitride, silica or passivated face was among these. A search of twice the effort from another seed, on 25 random pairs of this sort, ended over 0.1 eV lower for 8 of 129 structures and as much higher for 1 (by at most 1.2 eV, or 11% of that one's binding against free atoms). It found 6 forms that the first hadn't, and missed 3. With a denser mesh (and a metal one layer thicker) or a wider sheet, the binding per atom of 12 clusters of four against free atoms moved by at most 0.09 eV (2%). Heaped less flat moved by at most 0.11 eV (10% of its mean size), but for one case whose new search missed the lowest heap, by 2.0 eV.", "doubts": ["Some of these results are doubtful; see the notes after them."], "energies_eV": {"heaped less flat, for the whole cluster (positive if flat is lower)": {"r²SCAN+rVV10": 2.76, "PBEsol": 2.7}, "binding per atom, against lone adatoms": {"r²SCAN+rVV10": -0.04, "RPBE": -0.11, "PBEsol": -0.02}, "binding of the last atom, against a lone adatom": {"r²SCAN+rVV10": 0.14, "RPBE": -0.02, "PBEsol": 0.12}, "binding per atom, against free atoms": {"r²SCAN+rVV10": 3.69, "RPBE": 2.9, "PBEsol": 4.03}}, "agreement_on_the_sign": {"heaped less flat, for the whole cluster (positive if flat is lower)": "all 2 methods agree", "binding per atom, against lone adatoms": "too close to tell, as a value is within 0.04 eV of zero"}, "changes_of_form": ["In RPBE the heaped cluster became flat."], "structures_in_r²SCAN+rVV10": {"surface_cell_ang": [[10.79, 0.0], [-5.39, 9.34]], "flat": {"shape": "planar", "raised_atoms": 0, "distances_between_neighbours_ang": [3.31, 3.31, 3.31], "each_atom's_nearest_in_the_slab_ang": ["Ru 2.69, Ru 2.81, Ru 2.81", "Ru 2.69, Ru 2.81, Ru 2.81", "Ru 2.69, Ru 2.81, Ru 2.81"], "heights_over_the_clean_slab's_highest_atom_but_H_ang": [1.19, 1.19, 1.19], "largest_move_of_a_slab_atom_but_H_ang": 0.23, "bader_charge_e": 0.99, "atoms'_Hirshfeld_moments_muB": [0.0, 0.0, 0.0], "moment_of_the_cell_muB": 0.0, "work_function_eV": 4.31, "binding_within_the_cluster_lifted_off_and_frozen_eV": 3.35, "binding_of_that_frozen_cluster_to_the_slab_eV": 7.73, "distance_to_its_periodic_image_ang": 7.5, "atoms_from_its_middle_ang": ["Bi 0.00 1.91 0.00", "Bi 1.65 -0.96 0.00", "Bi -1.65 -0.96 0.00"], "nearest_slab_atoms_ang": ["Ru -2.71 -1.57 -2.40", "Ru 0.00 3.13 -2.40", "Ru 2.71 -1.57 -2.40", "Ru -1.33 0.77 -2.20", "Ru 0.00 -1.53 -2.20", "Ru 1.33 0.76 -2.20", "O 0.00 -3.35 -1.16", "O 2.90 1.67 -1.16", "O -2.90 1.67 -1.16"]}, "heaped": {"shape": "planar", "raised_atoms": 1, "distances_between_neighbours_ang": [2.89, 2.89, 3.6], "each_atom's_nearest_in_the_slab_ang": ["Ru 2.66, Ru 2.82, Ru 2.86, O 2.95", "Ru 2.66, Ru 2.83, Ru 2.86, O 2.95", "O 4.29"], "heights_over_the_clean_slab's_highest_atom_but_H_ang": [1.16, 1.16, 3.41], "largest_move_of_a_slab_atom_but_H_ang": 0.2, "bader_charge_e": 0.66, "atoms'_Hirshfeld_moments_muB": [0.0, 0.0, 0.0], "moment_of_the_cell_muB": 0.0, "work_function_eV": 4.28, "binding_within_the_cluster_lifted_off_and_frozen_eV": 3.84, "binding_of_that_frozen_cluster_to_the_slab_eV": 4.48, "distance_to_its_periodic_image_ang": 7.2, "atoms_from_its_middle_ang": ["Bi 0.96 -1.52 -0.75", "Bi -0.83 1.60 -0.75", "Bi -0.13 -0.07 1.50"], "nearest_slab_atoms_ang": ["Ru -0.69 2.74 -3.14", "Ru 2.03 -1.97 -3.14", "Ru -0.72 -1.92 -2.99", "Ru -2.02 0.34 -2.99", "Ru 0.62 0.36 -2.88", "O -0.75 -3.64 -1.88", "O -3.53 1.18 -1.88", "O 2.17 1.25 -1.87"]}}, "lone_adatom": {"binding_against_the_free_atom_eV": {"r²SCAN+rVV10": 3.73, "RPBE": 3.01, "PBEsol": 4.06}, "in_r²SCAN+rVV10": {"each_atom's_nearest_in_the_slab_ang": ["Ru 2.71, Ru 2.71, Ru 2.71"], "heights_over_the_clean_slab's_highest_atom_but_H_ang": [1.15], "largest_move_of_a_slab_atom_but_H_ang": 0.11, "bader_charge_e": 0.38, "atoms'_Hirshfeld_moments_muB": [0.0], "moment_of_the_cell_muB": 0.0, "work_function_eV": 4.83}}, "free_atom's_unpaired_electrons": {"r²SCAN+rVV10": 3.0, "RPBE": 3.0, "PBEsol": 3.0}, "clean_slab_in_r²SCAN+rVV10": {"work_function_eV": 5.3}, "other_runs": "Those of the lone adatom, the clean slab and the other references are in this pair's record of two atoms, and each smaller cluster's in its own.", "notes_on_the_results": {"doubts": ["The clean slab is magnetic in r²SCAN+rVV10, which may be an artefact, and the energies there include whatever of that magnetism the metal quenches."]}, "run_times": ["relaxations with a learned potential, and not DFT, 3 runs (71 atoms): 1 to 9 s each on one shared H100.", "search for a cluster's structures on the learned potential PET-MAD-S v1.6.0 (71 atoms): 628 s on 8 vCPUs (AMD EPYC).", "search for a cluster's structures on the learned potential PET-OMat-S v1.0.0 (71 atoms): 389 s on 8 vCPUs (AMD EPYC).", "r²SCAN+rVV10 points of a first look at a cluster, in the DFT code, 3 runs (71 atoms): 117 to 165 s each on 8 vCPUs (AMD EPYC 9755).", "r²SCAN+rVV10 points of a first look at a cluster (first steps chosen on PET-MAD-S v1.6.0, corrected to them), in the DFT code, 4 runs (71 atoms): 152 to 186 s each on 8 vCPUs (AMD EPYC 9755).", "r²SCAN+rVV10 points of a first look at a cluster (first steps chosen on PET-OMat-S v1.0.0, corrected to them), in the DFT code, 4 runs (71 atoms): 116 to 161 s each on 8 vCPUs (AMD EPYC 9755, Intel Xeon).", "r²SCAN+rVV10 points that relax a cluster, with the search for lower states (first steps chosen on PET-OMat-S v1.0.0, corrected to them), in the DFT code, 2 runs (71 atoms): 2,591 to 5,240 s each on 16 vCPUs (AMD EPYC 9755, Intel Xeon 6975P-C).", "r²SCAN+rVV10 points that relax a cluster, with the search for lower states (first steps chosen on PET-MAD-S v1.6.0, corrected to them), in the DFT code (71 atoms): 3,076 s on 16 vCPUs (Intel Xeon).", "RPBE points that relax a cluster, with the search for lower states (first steps chosen on PET-OMat-S v1.0.0, corrected to them), in the DFT code (71 atoms): 448 s on 16 vCPUs (Intel Xeon 6975P-C).", "PBEsol points that relax a cluster, with the search for lower states (first steps chosen on PET-OMat-S v1.0.0, corrected to them), in the DFT code (71 atoms): 943 s on 16 vCPUs (Intel Xeon).", "r²SCAN+rVV10 single points of a cluster lifted off its slab, with the search for lower states, in the DFT code, 2 runs (3 atoms): 215 to 356 s each on 8 vCPUs (AMD EPYC 9755, Intel Xeon).", "RPBE points that relax a cluster, with the search for lower states (first steps chosen on PET-MAD-S v1.6.0, corrected to them), in the DFT code (71 atoms): 954 s on 16 vCPUs (Intel Xeon).", "PBEsol points that relax a cluster, with the search for lower states (first steps chosen on PET-MAD-S v1.6.0, corrected to them), in the DFT code (71 atoms): 328 s on 16 vCPUs (Intel Xeon)."]}